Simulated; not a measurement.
{"reaction": "NbF5 + Si2Cl6 → Nb(SiCl3)F4 + SiCl3F", "what": "Silylation in the gas: F on Nb changes places with SiCl3 on the Si of Si2Cl6.", "about": "One reaction of two uncharged molecules in the gas. The first is a precursor for atomic layer or chemical vapour deposition, a fragment of one or the product of its earlier exchanges, and the other a co-reactant, etchant, by-product or radical that it may meet. Such reactions run where doses overlap, and are only analogues of those on a surface. The reaction was listed by rule, so the same pair may react faster in another way, and its molecules may never have been made. Each is taken as a monomer, though some, such as BH3 and many of Al's, dimerise. Formulas show which atoms are joined, and no multiple bonds.", "method": {"program": "PySCF 2.15.1, in Gaussian basis sets with density fitting. Elements beyond Kr have scalar-relativistic core potentials, and lighter ones no relativity.", "search": "The learned potential OrbMol-v2 searched each molecule's shapes, conformers and spins. It sought the path from random guesses with the bonds half made, and by drawing the free molecules together, and followed each saddle down on both sides. Isomers of one complex are taken to interconvert freely.", "structures": "The lowest few forms of each molecule and the lowest path's saddles were relaxed in ωB97X-D3(BJ), in def2-TZVP with def2-SVP on C and H. So were that path's intermediates, and the reactants' complex and the deepest one where the potential binds them by over 34 kJ/mol, in one whole spin. That functional also gave the harmonic vibrations (by finite differences), the dipoles, the Mayer bond orders and the Hirshfeld charges, whose free atoms are spherical, spin-restricted Hartree–Fock ones.", "energies": "Single points on those structures in def2-TZVPD, with no counterpoise correction. ωB97M-V is the main method, and each molecule has the spin that is lowest in it. Open shells are unrestricted, and so is a singlet saddle, pair's complex or molecule with a partly filled d shell, where ωB97X-D3(BJ) finds that lower. Those states were tested for stability only in that functional, from which the others start. The d⁰ molecules of Cr, Ru and Os were tested too, unless a doubt says otherwise, but are taken as open shells only where all four functionals prefer that by 8 kJ/mol or more, since exact exchange favours it. Other singlet molecules are restricted and untested. r²SCAN has no exact exchange, and usually puts barriers too low. Spin–orbit coupling is left out, but for the levels of free O, OH and halogen atoms, which are from separate first-order PBE0 runs in our DFT code.", "CCSD(T)": "On restricted Hartree–Fock orbitals with a frozen core, in def2-TZVPP, plus MP2's change on going to def2-QZVPP. It isn't extrapolated to a complete basis. Transition metals' outer s and p shells, and the d shells of Ga to Br and In to I, are correlated in these valence bases with no counterpoise correction, which overbinds their saddles and complexes (by up to 26 kJ/mol, or 39%, in a few tests in MP2).", "thermal_terms": "Ideal gases at 1 bar, of rigid rotors with unscaled harmonic vibrations, each in one conformer. The entropy of modes under about 100 cm⁻¹ is damped by Grimme's formula. All the methods share these terms.", "rates": "Transition-state theory from the free reactants over each saddle, with Eckart's tunnelling. That is in series with their meeting, as hard spheres 5 Å across, and with the products' parting, by detailed balance with such a meeting (or for a single product, with its falling apart at kT/h). They're forward rates, in the limit of high pressure, with any complex in a steady state. An error of 10 kJ/mol changes one eightfold at 300 °C. The shared entropies' error can be tenfold too, and isn't in the spread."}, "known_errors": ["Against measurements on small molecules, ωB97M-V missed three of our five marks. Its reaction enthalpies are off by 7 kJ/mol on average (8%) in 27 cases with no transition metal, which passed, and by 20 (24%) in 14 with one, which missed. Its 16 rates of abstraction are off threefold on average, which passed. Its 12 other rates are off twentyfold, and their changes between like cases by 106%, which missed. The worst are its only two of transition metals: Ti(NMe2)4 with NH3 is ten million times too slow, for no known reason, and Fe(CO)4 with H2, which changes spin, 20,000 times too fast. Its 20 activation energies are off by 7 kJ/mol (42%), which missed. In that order CCSD(T), which lacks that Ti case, is off by 6%, 16%, elevenfold, eightfold and 21%. Four more cases have no calculated rate. Nearly all the rates are of silanes and germanes, and none is of Mo, W, Ru, Rh or Ir, nor of an exchange between centres, a silylation, an addition to an oxo or a transfer of O.", "In 47 random cases with a rate, most of them small, a separate search from other random starts gave one over ten times higher in 1 (2%), by 300,000 times, and over ten times lower in 2.", "DFT refines only the potential's lowest saddle for a stage, unless that fails. "], "molecules": {"NbF5": {"spin": "singlet", "reacting_bonds": ["Nb–F 1.87 Å, order 0.93"], "charges_e": ["Nb +1.16"], "dipole_D": 0.01, "symmetry_number": 6}, "Si2Cl6": {"spin": "singlet", "reacting_bonds": ["Si–Si 2.31 Å, order 0.90"], "charges_e": ["Si +0.24"], "dipole_D": 0.0, "symmetry_number": 6}, "Nb(SiCl3)F4": {"spin": "singlet", "reacting_bonds": ["Nb–Si 2.59 Å, order 0.92"], "charges_e": ["Nb +0.95"], "dipole_D": 0.83, "symmetry_number": 2}, "SiCl3F": {"spin": "singlet", "reacting_bonds": ["Si–F 1.58 Å, order 1.18"], "charges_e": ["Si +0.42"], "dipole_D": 0.54, "symmetry_number": 3}}, "reaction_enthalpy_at_298_K_kJ_mol": {"ωB97M-V": 12.3, "PW6B95-D3(BJ)": 13.8, "PBE0-D3(BJ)": 23.5, "r²SCAN-D4": 23.6, "CCSD(T)": 12.7, "range": "11.3 kJ/mol, 66% of their mean size", "signs": "agree"}, "of_which_zero_point_kJ_mol": 0.9, "reaction_entropy_at_298_K_J_mol_K": 16.0, "ωB97M-V_reaction_free_energy_at_1_bar_kJ_mol": {"100 °C": 6.1, "200 °C": 4.1, "300 °C": 2.1, "400 °C": 0.1}, "paths": [{"whole_spin": "singlet", "tries": 192, "path": "The lowest found. A lower one may exist.", "stages": [{"saddle_between": "the reactants' complex and the products' complex, by descents in DFT", "imaginary_mode_cm-1": "117i", "enthalpy_over_the_free_reactants_at_298_K_kJ_mol": {"ωB97M-V": 118.0, "PW6B95-D3(BJ)": 107.8, "PBE0-D3(BJ)": 123.5, "r²SCAN-D4": 116.9, "range": "15.7 kJ/mol, 13% of their mean size", "signs": "agree"}, "of_which_zero_point_kJ_mol": 3.4, "entropy_at_298_K_J_mol_K": -189.4, "parting": ["Nb–F 2.21 Å, order 0.26", "Si–Si 2.57 Å, order 0.62"], "forming": ["Nb–Si 3.16 Å, order 0.21", "Si–F 1.70 Å, order 0.76"], "other_bonds_between_the_two": ["Nb–Cl 2.58 Å, order 0.54"], "charge_on_the_first_reactants_atoms_e": 0.09, "structure_Å": "Nb 0.00 0.00 0.00; F -0.93 1.06 1.16; F 0.45 -1.13 1.36; F 1.60 0.91 -0.14; F 1.21 -1.50 -1.07; F -1.34 -1.00 -0.76; Cl 1.96 -3.60 -2.56; Si 1.16 -1.69 -2.76; Cl -0.68 -2.16 -3.52; Cl 2.57 -0.99 -4.10; Si 0.59 0.80 -3.00; Cl -0.36 1.03 -4.78; Cl -0.86 1.79 -1.65; Cl 2.09 2.17 -2.95"}]}], "rates": {"°C": [100, 200, 300, 400], "log10_rate_constant_cm3_per_molecule_and_s": {"ωB97M-V": [-32.8, -29.1, -26.7, -24.9], "PW6B95-D3(BJ)": [-31.4, -28.0, -25.7, -24.1], "PBE0-D3(BJ)": [-33.6, -29.7, -27.2, -25.3], "r²SCAN-D4": [-32.7, -29.0, -26.6, -24.8], "range": [2.2, 1.7, 1.5, 1.2]}, "ωB97M-V_log10_chance_per_collision": [-23.1, -19.5, -17.1, -15.3], "ωB97M-V_limited_at_300_°C_by": "a saddle", "ωB97M-V_tunnelling_factor_at_the_highest_saddle": [1.0, 1.0, 1.0, 1.0]}, "run_times": ["search over shapes, conformers and spins, with the learned potential OrbMol-v2, 4 runs (5 to 9 atoms): 20 to 27 s each on 4 vCPUs (AMD EPYC).", "ωB97X-D3(BJ) relaxations and vibrations, and single points in four functionals, in PySCF, 3 runs (5 to 8 atoms): 98 to 576 s each on 8 vCPUs (AMD EPYC).", "ωB97X-D3(BJ) relaxations and vibrations, and single points in four functionals, in PySCF (9 atoms): 460 s on 16 vCPUs (AMD EPYC).", "search for a reaction's path, with the learned potential OrbMol-v2, 2 runs (14 atoms): 357 to 380 s each on 16 vCPUs (AMD EPYC, Intel Xeon).", "ωB97X-D3(BJ) saddle search and vibrations, and single points in four functionals, in PySCF (14 atoms): 6,224 s on 32 vCPUs (AMD EPYC).", "CCSD(T) in a triple-zeta basis, and MP2 in that and a quadruple-zeta one, in PySCF, 2 runs (5 to 6 atoms): 212 to 463 s each on 8 vCPUs (AMD EPYC).", "CCSD(T) in a triple-zeta basis, and MP2 in that and a quadruple-zeta one, in PySCF, 2 runs (8 to 9 atoms): 1,452 to 3,038 s each on 16 vCPUs (AMD EPYC)."]}